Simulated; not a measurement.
{"formula": "La4YPd15", "space_group": "P4/mmm", "property": "orbital make-up of the electronic states", "method": {"name": "r²SCAN, with Löwdin's projections of the states", "program": "our DFT code", "known_error": "In our tests on 61 crystals, our DFT code and VASP agreed within 0.05 eV on a centre and 1 point on a share nine times in ten, but another choice of orbitals often changes a share by 10 to 60% of itself, and typically moves a centre by 0.1 eV, or by 0.3 for an early metal's d and 0.7 for a metal's p."}, "notes": ["Our DFT code projects the states on free atoms' orbitals, made orthogonal by Löwdin's method, and our own script averages over energy, so counts and shares are approximate.", "A shell's centre is the mean energy of the middle 80% of its filled states, over all its element's atoms, and its marks are the means around their 10% and 90% points. Its count includes its share of the bonds, so a formally empty shell has one too.", "Energies are from the Fermi level, and states are counted down to −12 eV, or −17 for La 5d and Y 4d. A shell may have gaps between its marks, so its centre is a mean and needn't be a level. Weight in a distant band can pull a mark far out, and the centre too.", "Densities of states are of both spins, and are converged to about 5%, except beside narrow peaks and in dips. Those at the Fermi level are averaged over about 0.1 eV, so beside a steep edge they take in its tail.", "The d shells of La and Y are wide enough to take in part of the neighbours' states, so their weight in the filled states and at the Fermi level can be too high.", "The f shell of La is empty in the free atom, so its count is mixed in from other states, and its weight in the filled states and at the Fermi level depends much on the projection."], "caution": "Some of these results are doubtful; see the notes after them.", "values": {"filled_shells": {"La 5d": {"electrons_per_atom": 2.2, "centre_eV": -2.97, "lower_mark_eV": -4.4, "upper_mark_eV": -0.7}, "La 4f": {"electrons_per_atom": 0.3, "centre_eV": -2.45, "lower_mark_eV": -3.9, "upper_mark_eV": -1.0}, "Y 4d": {"electrons_per_atom": 1.9, "centre_eV": -2.8, "lower_mark_eV": -4.3, "upper_mark_eV": -0.6}, "Pd 4d": {"electrons_per_atom": 9.3, "centre_eV": -2.67, "lower_mark_eV": -4.1, "upper_mark_eV": -1.2}}, "states_at_the_fermi_level_per_eV_per_atom": 0.24, "mean_states_per_eV_per_atom_in_ranges_from_the_fermi_level": {"−1.5 to 0 eV": 0.78, "−0.3 to 0 eV": 0.27, "0 to 0.3 eV": 0.22, "0 to 1.5 eV": 0.14}, "shares_at_the_fermi_level_percent": {"La 5d": 28, "Pd 4d": 18, "Y 4d": 6, "La 4f": 2, "the rest": 46}, "states_at_the_fermi_level_per_eV_per_atom_of_its_element": {"La 5d": 0.34, "La 4f": 0.028, "Y 4d": 0.29, "Pd 4d": 0.058}}, "structure": {"cell": {"a": 4.181, "c": 20.887}, "sites": [["La", "2g", 0, 0, 0.1963], ["La", "2g", 0, 0, 0.3988], ["Y", "1a", 0, 0, 0], ["Pd", "1c", 0.5, 0.5, 0], ["Pd", "2e", 0, 0.5, 0.5], ["Pd", "2h", 0.5, 0.5, 0.1972], ["Pd", "2h", 0.5, 0.5, 0.399], ["Pd", "4i", 0, 0.5, 0.0958], ["Pd", "4i", 0, 0.5, 0.298]], "relaxed_in": "r²SCAN", "starting_structure": "a guess, made by putting other elements into another crystal's structure, and relaxing or resizing it with learned potentials"}, "ground_state": {"method": "r²SCAN", "program": "our DFT code", "energy_above_hull_meV_per_atom": 0, "magnetic_order": "none"}, "notes_on_the_results": {"notes": ["Within 1.5 eV of the Fermi level the density of states, per eV and atom and averaged over about 0.1 eV, is highest (1.51) at the lower end of that range. Within 1.5 eV of the Fermi level it is lowest (0.072) at the upper end of that range.", "The rest of the states lies in shells that aren't named, such as most elements' outer s, or in no orbital, as between the atoms. At the Fermi level it is so large that the named shells are a poor description. Most metals' empty p shells aren't projected on, so their neighbours' counts and shares take in part of that weight."]}, "run_times": {"this_property": ["Our DFT code, r²SCAN single point with density of states (20 atoms, 243 k-points, 1,024-point k-mesh for the density of states): 1.8 min on 16 vCPUs (Intel Xeon)."]}}